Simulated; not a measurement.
{"property": "local vibrational modes of a defect", "host": "monoclinic ZrO₂", "formula": "ZrO2", "defect": "C on a site of O paired with an interstitial H", "symbol": "C_O–H_i", "charge": "+3", "space_group_of_the_host": "P2_1/c", "series": ["Local modes of an interstitial H paired with another defect, in monoclinic ZrO₂", "Local modes of C_O–H_i in monoclinic ZrO₂, by charge", "Local modes of C_O–H_i(+3) across hosts"], "method": "Every value is calculated by DFT, and not measured, in the plane-wave PAW program VASP 6.6.1, and is in the meta-GGA r²SCAN unless it's under another method's name. The cell has 72 sites, on the lattice of r²SCAN in our DFT code, with one mean-value k-point, a cutoff of 500 eV and the PAW files C_GW_new, H_GW, O_GW_new and Zr_sv_GW. Its charge has a uniform background, and its forces no correction for that. Each run began with a rough one in PBEsol, from neutral atoms, whose mismatch in charge can set off a BRMIX warning there. The form and spin that it starts from were the lowest at this charge in HSE06, in a search of many sites, shapes and spins in our DFT code, on an earlier build, in which this charge is stable for some Fermi levels. That leaves out states whose carrier spreads into the host's bands. Such a search misses a lower form in about 4% of cases. r²SCAN relaxed that start, and moved each light atom (H#2 and C#1) by ±0.02 Å along three axes. The other force constants began as the perfect supercell's in r²SCAN, with guessed springs for new bonds. Those that a local mode needs were then calculated, by further moves along it, until at least 95% of it lay along calculated moves. That analysis is by our own code. To compare methods, the screened hybrid HSE06 and the GGAs PBEsol and RPBE were each set to relax the defect in that cell, and to move it there along the highest of those modes, up to three (only the highest of a degenerate set), allowing for a small change in their shape. All keep that one lattice. Each method's own would change its values. A stretch's anharmonic levels solve Schrödinger's equation on r²SCAN's curve along that mode alone. That leaves out its coupling to bends, rotation and the neighbours' own motion, which matters most for H between two atoms or in a strong hydrogen bond. There is no dispersion term, spin–orbit coupling, temperature or zero-point expansion of the lattice.", "lab_check": "For modes of H, r²SCAN passed a check against 43 measured lines, mostly stretches, in Si, Ge, III–V and II–VI compounds and oxides. Taking the anharmonic fundamental where one is given, it was 3.3% off on average and 12% at worst, and its changes between defects in one host were 15% off, with the right sign in all 61 that were over 3%. Ten of those stretches have only a harmonic value, which was 5% too high on average. With the same anharmonic shifts, HSE06 was about 4% off (mostly too high), PBEsol 6% (mostly too low) and RPBE 3%. For modes of heavier atoms, r²SCAN passed a check against 45 measured lines in semiconductors, with none in an oxide. It found no mode for one. Its harmonic values of the rest were 2.0% off on average and 9% at worst, and its changes between defects in one host were 8% off, with the right sign in 269 of the 270 that were over 3%. HSE06 was about 2% off, and PBEsol and RPBE 3 to 4% too low. Over both H and heavier atoms, 45 isotope shifts were 4.6% off. Most of the measured lines were read in abstracts, reviews and tables, and no mode in a gap of the host's bands was among them.", "known_error": "In 95 defects in oxides, nitrides and other crystals with wide gaps, a cell of about twice this size changed local modes by 0.5% on average and 2.6% at most, but for one that relaxed otherwise. A 2×2×2 k-mesh changed those of about 120 defects by 0.2% on average and 3% at most. Harder PAW files at 950 eV changed 115 defects' modes by 0.5% on average and 7% at most. Moving every atom changed three defects' by at most 0.2%. A mode near a band's edge can count as local in one cell and not in another, and one can be missed if it's weakly localised, above all in a gap, or if it lies mostly on a displaced neighbour. Under 1,000 cm⁻¹ HSE06's values, which come from its forces, are now and then rough. ", "definitions": "A local mode here lies outside the perfect crystal's phonon bands (over 1% above their top, or in a gap and 2.5% clear of them), and has at least 30% of its kinetic energy on the light atoms and their neighbours. The defect's other atoms may have modes of their own, which are given apart, and only where they were calculated and lie over 2% above the bands. The point group is that of the atoms within about 3 Å of the defect, to 0.05 Å. Modes that it makes degenerate are given as one, at their mean, since the cell's shape and its k-points can split them, and can lower the point group too. Wavenumbers are harmonic unless they're called anharmonic, and are for each element's commonest isotope. Whether a mode shows in infrared absorption or Raman scattering isn't calculated. A light atom's force constants and own wavenumbers are with every other atom held, along its three principal axes, and aren't lines of a spectrum. Its quartiles are those of the wavenumbers among which its kinetic energy along that axis is shared once all atoms move. Inside the host's bands these are rough, since they rest mostly on the perfect crystal's force constants, and are no sharp lines. A small v is a vacancy.", "structure_in_r²SCAN": {"shape": "One C lies between the sites, with 1 H at 1.09 Å, 2 O at 1.44 to 1.45 Å and 3 Zr at 2.24 to 2.78 Å. One H lies between the sites, with 1 C at 1.09 Å and 4 O at 2.01 to 2.31 Å. A 3-fold site of O is empty, 2.14 Å from the C and 2.04 Å from the H. Those two atoms are 1.09 Å apart.", "point_group": "C1", "atoms_Å": {"C#1": "0.000 0.000 0.000", "H#2": "-0.908 0.595 -0.069", "O#3": "-0.176 -0.964 1.050", "O#4": "0.126 -0.733 -1.251", "Zr#5": "1.940 0.432 -1.040", "Zr#6": "-1.729 0.196 2.169", "Zr#7": "-1.335 -2.202 -0.551"}, "largest_force_left_eV/Å": 0.006}, "electrons_in_r²SCAN": {"net_spin_μB": 0, "least_gap_within_one_spin_at_the_k_point_eV": 3.13, "energies_of_other_net_spins_above_it_unrelaxed_eV": {"2 μB": 3.13}}, "top_of_the_host's_phonon_bands_in_r²SCAN": "806 cm⁻¹, from the force constants of a perfect cell of 144 sites. Those lack the long-range field of the longest longitudinal optical waves, which may lie higher, or in a gap. Without that field a gap among the optical bands can also close, and a mode in it then isn't listed.", "local_modes": [{"r²SCAN_wavenumber_cm⁻¹": 3104, "degeneracy": 1, "lies": "285% above the host's phonon bands", "motion": "It mainly stretches C#1–H#2.", "shares_of_its_kinetic_energy": {"H#2": 0.93, "C#1": 0.07}, "moves_for_a_longest_of_1": {"C#1": "0.07 -0.04 0.00", "H#2": "-0.83 0.56 -0.06"}, "changes_of_bonds_with_those_moves": {"C#1–H#2": 1.08, "H#2–Zr#6": -0.13}, "isotopes_in_r²SCAN": [{"change": "D in place of H at H#2", "wavenumber_cm⁻¹": 2275, "shift_cm⁻¹": -828.4, "ratio_of_H's_to_D's": 1.364}, {"change": "¹³C in place of ¹²C at C#1", "wavenumber_cm⁻¹": 3095, "shift_cm⁻¹": -8.4}], "anharmonic_in_r²SCAN": {"fundamental_cm⁻¹": 2983, "change_from_the_harmonic_%": -3.9, "first_overtone_cm⁻¹": 5846, "fundamental_with_D_cm⁻¹": 2211, "ratio_of_H's_to_D's": 1.35, "change_in_C#1–H#2_in_Å_and_energy_in_eV": ["-0.275 2.239", "-0.138 0.410", "0.000 0.000", "0.138 0.242", "0.275 0.762", "0.413 1.373"]}, "by_method_cm⁻¹": {"r²SCAN": 3104, "HSE06": 3123, "PBEsol": 2972, "RPBE": 3063}, "methods'_range_as_%_of_their_mean": 4.9}, {"r²SCAN_wavenumber_cm⁻¹": 1432, "degeneracy": 1, "lies": "78% above the host's phonon bands", "motion": "H#2 moves across its bond to C#1: a bend, or wag.", "shares_of_its_kinetic_energy": {"H#2": 0.93, "C#1": 0.04, "O#3": 0.03}, "moves_for_a_longest_of_1": {"C#1": "-0.03 0.00 0.05", "H#2": "0.24 0.28 -0.93"}, "changes_of_bonds_with_those_moves": {"H#2–Zr#6": 0.99}, "isotopes_in_r²SCAN": [{"change": "D in place of H at H#2", "wavenumber_cm⁻¹": 1061, "shift_cm⁻¹": -371.3, "ratio_of_H's_to_D's": 1.35}, {"change": "¹³C in place of ¹²C at C#1", "wavenumber_cm⁻¹": 1430, "shift_cm⁻¹": -2.0}, {"change": "¹⁸O in place of ¹⁶O at O#3", "wavenumber_cm⁻¹": 1430, "shift_cm⁻¹": -2.2}], "by_method_cm⁻¹": {"r²SCAN": 1432, "HSE06": 1446, "PBEsol": 1359, "RPBE": 1382}, "methods'_range_as_%_of_their_mean": 6.2}, {"r²SCAN_wavenumber_cm⁻¹": 1157, "degeneracy": 1, "lies": "43% above the host's phonon bands", "motion": "H#2 moves across its bond to C#1: a bend, or wag.", "shares_of_its_kinetic_energy": {"H#2": 0.75, "C#1": 0.16, "O#4": 0.06, "O#3": 0.02}, "moves_for_a_longest_of_1": {"C#1": "-0.13 0.03 0.00", "H#2": "0.38 0.83 0.40", "O#4": "0.05 -0.04 -0.03"}, "changes_of_bonds_with_those_moves": {"H#2–Zr#6": -0.11, "C#1–Zr#5": 0.11}, "isotopes_in_r²SCAN": [{"change": "D in place of H at H#2", "no_value": "It then mixes with other modes, or no longer counts as local."}, {"change": "¹³C in place of ¹²C at C#1", "wavenumber_cm⁻¹": 1149, "shift_cm⁻¹": -7.2}, {"change": "¹⁸O in place of ¹⁶O at O#4", "wavenumber_cm⁻¹": 1153, "shift_cm⁻¹": -3.8}], "by_method_cm⁻¹": {"r²SCAN": 1157, "HSE06": 1174, "PBEsol": 1091, "RPBE": 1120}, "methods'_range_as_%_of_their_mean": 7.3}, {"r²SCAN_wavenumber_cm⁻¹": 950, "degeneracy": 1, "lies": "18% above the host's phonon bands", "motion": "It mainly stretches O#3–C#1.", "shares_of_its_kinetic_energy": {"C#1": 0.6, "O#3": 0.34, "O#4": 0.02}, "moves_for_a_longest_of_1": {"C#1": "0.28 0.81 -0.52", "H#2": "-0.33 -0.11 -0.26", "O#3": "0.02 -0.48 0.44", "O#4": "-0.02 -0.15 -0.07"}, "changes_of_bonds_with_those_moves": {"H#2–Zr#6": 0.11, "C#1–O#3": 1.6, "C#1–Zr#5": -0.67, "C#1–Zr#7": 0.71, "C#1–Zr#6": 0.53}, "isotopes_in_r²SCAN": [{"change": "¹³C in place of ¹²C at C#1", "wavenumber_cm⁻¹": 928, "shift_cm⁻¹": -22.2}, {"change": "¹⁸O in place of ¹⁶O at O#3", "wavenumber_cm⁻¹": 932, "shift_cm⁻¹": -18.0}]}, {"r²SCAN_wavenumber_cm⁻¹": 869, "degeneracy": 1, "lies": "8% above the host's phonon bands", "motion": "It mainly stretches O#4–C#1.", "shares_of_its_kinetic_energy": {"C#1": 0.59, "O#4": 0.29, "H#2": 0.06}, "moves_for_a_longest_of_1": {"C#1": "-0.14 0.49 0.80", "H#2": "-0.81 -0.59 0.04", "O#3": "0.00 -0.03 -0.14", "O#4": "0.00 -0.34 -0.46"}, "changes_of_bonds_with_those_moves": {"H#2–Zr#6": -0.42, "C#1–O#3": -0.35, "C#1–O#4": 1.52, "C#1–Zr#5": 0.42, "C#1–Zr#7": 0.52, "C#1–Zr#6": -0.75}, "isotopes_in_r²SCAN": [{"change": "D in place of H at H#2", "wavenumber_cm⁻¹": 837, "shift_cm⁻¹": -32.4, "ratio_of_H's_to_D's": 1.039}, {"change": "¹³C in place of ¹²C at C#1", "wavenumber_cm⁻¹": 850, "shift_cm⁻¹": -19.8}, {"change": "¹⁸O in place of ¹⁶O at O#4", "wavenumber_cm⁻¹": 856, "shift_cm⁻¹": -13.9}]}], "light_atoms_in_r²SCAN": [{"atom": "H#2", "neighbours_Å": {"C#1": 1.088, "Zr#6": 2.416}, "angle_between_them_°": 98, "principal_axes": [{"axis": "-0.82 0.56 -0.06", "force_constant_eV/Å²": 33.3, "own_wavenumber_cm⁻¹": 2998, "quartiles_cm⁻¹": [3100, 3100, 3100]}, {"axis": "-0.24 -0.24 0.94", "force_constant_eV/Å²": 7.12, "own_wavenumber_cm⁻¹": 1386, "quartiles_cm⁻¹": [1430, 1430, 1430]}, {"axis": "0.51 0.79 0.34", "force_constant_eV/Å²": 3.99, "own_wavenumber_cm⁻¹": 1037, "quartiles_cm⁻¹": [870, 1160, 1160]}], "harmonic_zero_point_energy_saved_by_D_meV": 95}, {"atom": "C#1", "neighbours_Å": {"H#2": 1.088, "O#3": 1.436, "O#4": 1.455, "Zr#5": 2.243, "Zr#7": 2.634, "Zr#6": 2.78}, "principal_axes": [{"axis": "-0.82 0.56 0.12", "force_constant_eV/Å²": 50.5, "own_wavenumber_cm⁻¹": 1070, "quartiles_cm⁻¹": [510, 600, 870]}, {"axis": "-0.34 -0.65 0.68", "force_constant_eV/Å²": 29.9, "own_wavenumber_cm⁻¹": 824, "quartiles_cm⁻¹": [520, 950, 950]}, {"axis": "0.46 0.51 0.72", "force_constant_eV/Å²": 20.0, "own_wavenumber_cm⁻¹": 672, "quartiles_cm⁻¹": [270, 590, 870]}]}], "bonds_by_method_Å": {"C#1–H#2": {"r²SCAN": 1.088, "HSE06": 1.089, "PBEsol": 1.105, "RPBE": 1.093}}, "host_crystal": {"primitive_cell_Å": ["5.1534 0.0000 -0.0098", "0.0000 5.2249 0.0000", "-0.8617 0.0000 5.2606"], "supercell_matrices": {"72 sites": [[-1, 1, 1], [-1, -1, 1], [1, 0, 2]]}}, "run_times": ["r²SCAN relaxation, force constants and local modes, in VASP, in the small cell (73 atoms): 2,460 s on 16 vCPUs (AMD EPYC).", "HSE06 relaxation and displacements, in VASP, in the small cell (73 atoms): 3,287 s on 32 vCPUs (Intel Xeon).", "PBEsol relaxation and displacements, in VASP, in the small cell (73 atoms): 419 s on 16 vCPUs (AMD EPYC).", "RPBE relaxation and displacements, in VASP, in the small cell (73 atoms): 742 s on 16 vCPUs (AMD EPYC).", "r²SCAN single point at another spin, in VASP, in the small cell (73 atoms): 217 s on 16 vCPUs (AMD EPYC)."]}